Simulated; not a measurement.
{"formula": "NaRuO2F2", "space_group": "P2_1/c", "property": "magnetic ordering temperature, exchange couplings and magnons", "method": {"name": "r²SCAN linear response, with a classical Monte Carlo", "program": "The DFT code and UppASD 6.0.2"}, "notes": ["These values belong to the calculated collinear order, which may well not be the real one, and another order would have others.", "The spins are turned slightly, with all the electrons free to relax, and the energy is mapped on E = −Σ J e·e over pairs of unit vectors, so a positive J favours parallel spins.", "The Curie–Weiss temperature is much rougher than an ordering temperature, and can have the wrong sign where couplings compete.", "A coupling's neighbours are the number of such pairs that an atom of its first site has, on average.", "With the same couplings, quantum spins S would have mean-field and Curie–Weiss temperatures (S + 1)/S times as large as these classical ones.", "The remaining notes are on the crystal's structure and ground state.", "r²SCAN can choose the wrong magnetic order, or give one to a crystal that really has none."], "caution": "Some of these results are doubtful; see the notes after them.", "values": {"neel_temperature_K": 282, "mean_field_temperature_K": 751, "curie_weiss_temperature_K": -848, "model_keeps_the_order": true, "magnon_bandwidth_meV": 219, "fastest_magnon_speed_km_per_s": 64, "mean_spins_with_what_they_induce_μB": {"Ru": 2.12}, "chief_couplings": [{"pair": "Ru–Ru", "distance_Å": 3.51, "neighbours": 2, "spins": "opposed", "J_meV": -52.7}, {"pair": "Ru–Ru", "distance_Å": 3.6, "neighbours": 2, "spins": "opposed", "J_meV": -53.8}, {"pair": "Ru–Ru", "distance_Å": 5.01, "neighbours": 1, "spins": "parallel", "J_meV": -6.2}, {"pair": "Ru–Ru", "distance_Å": 5.05, "neighbours": 1, "spins": "parallel", "J_meV": -19.4}, {"pair": "Ru–Ru", "distance_Å": 5.2, "neighbours": 1, "spins": "parallel", "J_meV": 7.0}, {"pair": "Ru–Ru", "distance_Å": 5.26, "neighbours": 2, "spins": "parallel", "J_meV": 1.5}, {"pair": "Ru–Ru", "distance_Å": 6.32, "neighbours": 1, "spins": "parallel", "J_meV": 0.01}]}, "structure": {"cell": {"a": 7.925, "b": 5.258, "c": 7.184, "beta": 100.61}, "sites": [["Na", "4e", 0.1356, 0.208, 0.3891], ["Ru", "4e", 0.3505, 0.7356, 0.2101], ["O", "4e", 0.3339, 0.6424, 0.9512], ["O", "4e", 0.4589, 0.0636, 0.8047], ["F", "4e", 0.1291, 0.5449, 0.1904], ["F", "4e", 0.1969, 0.0235, 0.1218]], "relaxed_in": "r²SCAN", "starting_structure": "a guess, made by putting other elements into another crystal's structure, and relaxing or resizing it with learned potentials"}, "ground_state": {"method": "r²SCAN", "program": "dft", "energy_above_hull_meV_per_atom": 0, "magnetic_order": "antiferromagnetic"}, "notes_on_the_results": {"notes": ["In this calculation it is an insulator.", "All of one atom's couplings add up to: Ru +194 meV. In such a sum each counts as positive where it favours this order. The model fades them out between 7 and 14 Å, and each sum is of the faded ones, though the chief couplings are given whole. In the model, parallel spins lie 207 meV per spin above this order, with the structure held.", "This order isn't quite stable in the model, but cooling it in UppASD finds nothing that is lower by a thousandth of its energy.", "In one direction its order has next to no stiffness, since its layers or chains are hardly coupled or since couplings cancel, and a lone layer or chain of such spins never quite orders. So the Monte Carlo's figure is only an estimate: the temperature at which the order spreads across the finite sample that was simulated, or across one of its layers. Whether and where the real crystal orders would depend on its anisotropy and on quantum fluctuations, which are left out.", "The magnons are from linear spin-wave theory without anisotropy. The long waves' speed in the slowest direction couldn't be settled.", "The response is on a k-mesh of 120 points, with a smearing of 0.05 eV.", "Moments on 4d and 5d elements, here Ru, often shrink when they're turned far, which this model leaves out.", "The remaining notes are on the crystal's structure and ground state.", "Without a U, the gap in r²SCAN of a compound with moments on an open d shell can be several times too narrow.", "The ground state leaves out spin–orbit coupling, which is strong on Ru, and can change or remove the moments, and with them the order and any gap."]}, "run_times": {"this_property": ["r²SCAN single point (24 atoms, 54 k-points, spin-polarised, light settings): 9 s on 16 vCPUs (Intel Xeon).", "r²SCAN single point with exchange couplings (24 atoms, 120 k-points, spin-polarised): 3.5 min on 16 vCPUs (Intel Xeon).", "UppASD, classical Heisenberg Monte Carlo temperature scan with the model's ground state and spin waves (4 spins and 310 couplings per cell, supercells of some thousands of spins): 3.6 min on 2 vCPUs (AMD EPYC).", "Together these used 66 vCPU-minutes."]}}